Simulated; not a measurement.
{"formula": "Ra3Co2H12", "space_group": "P-3m1", "property": "effective masses", "method": {"name": "r²SCAN without spin–orbit coupling or phonons, as the bare bands' conductivity masses, averaged over each edge's carriers at 300 K", "program": "The DFT code and BoltzTraP2 26.3.1"}, "notes": ["A carrier's mass is the harmonic mean over directions.", "The distance to the next band is the least at one k-point, among the states within 0.1 eV of the edge.", "Spin–orbit coupling on its heavy atoms can change the masses markedly.", "The remaining notes are on the crystal's structure and ground state.", "Nearly all the compounds of Ra from which the hull is built are copies of like elements' compounds, so a missing competing phase is likelier than usual.", "The gap in r²SCAN is typically 20 to 30% too narrow, by our tests."], "caution": "Some of these results are doubtful; see the notes after them.", "structure": {"cell": {"a": 5.491, "c": 8.814}, "sites": [["Ra", "1a", 0, 0, 0], ["Ra", "2d", "1/3", "2/3", 0.3571], ["Co", "2d", "1/3", "2/3", 0.7621], ["H", "6i", 0.1973, 0.8027, 0.6627], ["H", "6i", 0.4616, 0.5384, 0.8667]], "relaxed_in": "r²SCAN", "starting_structure": "a guess, made by putting other elements into another crystal's structure, with its cell estimated from like compounds, by learned potentials and a fit to DFT's volumes"}, "values": {"electron_mass_mₑ": 1.5, "electron_masses_by_direction_mₑ": {"in the ab plane": 1.8, "along c": 1.1}, "electron_density_of_states_mass_mₑ": 3.1, "effective_density_of_conduction_states_at_300_K_per_cm3": 1.3e+20, "conduction_bottom_at": "K", "distance_to_the_next_conduction_band_eV": 0.73, "hole_mass_mₑ": 35, "hole_masses_by_direction_mₑ": {"in the ab plane": 31, "along c": 49}, "hole_density_of_states_mass_mₑ": 32, "effective_density_of_valence_states_at_300_K_per_cm3": 4.6e+21, "valence_top_at": "A", "distance_to_the_next_valence_band_eV": 0.0}, "ground_state": {"method": "r²SCAN", "program": "dft", "energy_above_hull_meV_per_atom": 0, "magnetic_order": "none"}, "notes_on_the_results": {"notes": ["HSE06 puts the valence top at H, so the holes' masses may differ from these.", "The gap of these bands, 2.38 eV, is well under HSE06's with spin–orbit coupling, 4.07, but HSE06 can overstate the gaps of such compounds, so either may be the nearer."], "on_the_method": {"known_error": "We have no test on bands as narrow as its holes', whose masses depend strongly on the functional, and whose real carriers often hop as small polarons."}}, "run_times": {"this_property": ["r²SCAN single point with band energies (17 atoms, 75 k-points, bands at 38 k-points): 13 s on 4 vCPUs (Intel Xeon).", "r²SCAN single point with band energies, 4 runs (17 atoms, 75 k-points): from 8 s (bands at 255 k-points) to 15 s (bands at 200 k-points) on 16 vCPUs, summing to 46 s.", "BoltzTraP2, band interpolation and Boltzmann transport (17 atoms, 8 bands, 453 irreducible k-points): 6 s on 4 vCPUs (AMD EPYC).", "Together these used 14 vCPU-minutes."]}}